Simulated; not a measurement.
{"formula": "Fr2AgInCl6", "space_group": "Fm-3m", "property": "orbital make-up of the electronic states", "method": {"name": "r²SCAN+rVV10, with Löwdin's projections of the states", "program": "our DFT code", "known_error": "In our tests on 61 crystals, our DFT code and VASP agreed within 0.05 eV on a centre and 1 point on a share nine times in ten, but another choice of orbitals often changes a share by 10 to 60% of itself, and typically moves a centre by 0.1 eV, or by 0.3 for an early metal's d and 0.7 for a metal's p."}, "notes": ["Our DFT code projects the states on free atoms' orbitals, made orthogonal by Löwdin's method, and our own script averages over energy, so counts and shares are approximate.", "A shell's centre is the mean energy of the middle 80% of its filled states, over all its element's atoms, and its marks are the means around their 10% and 90% points. Its count includes its share of the bonds, so a formally empty shell has one too.", "Energies are from the valence-band top, and states are counted down to −12 eV, or −17 for In 5s, In 5p and Cl 3p. A shell may have gaps between its marks, so its centre is a mean and needn't be a level. Weight in a distant band can pull a mark far out, and the centre too.", "The shares of the highest filled and the lowest empty state are means over any states that are degenerate with them. Those within 0.3 eV can differ, since a flatter band nearby can outweigh that state.", "These states are calculated without spin–orbit coupling, which would split In 5p.", "The remaining notes are on the crystal's structure and ground state.", "Nearly all the compounds of Fr from which the hull is built are copies of like elements' compounds, so a missing competing phase is likelier than usual.", "r²SCAN+rVV10 puts Cu's and Ag's filled d levels too high, so such a compound's gap is typically 1 to 2 eV too narrow, and can close."], "caution": "Some of these results are doubtful; see the notes after them.", "values": {"filled_shells": {"Ag 4d": {"electrons_per_atom": 9.9, "centre_eV": -1.83, "lower_mark_eV": -3.3, "upper_mark_eV": -0.5}, "In 5s": {"electrons_per_atom": 0.8, "centre_eV": -6.91, "lower_mark_eV": -14.9, "upper_mark_eV": -3.4}, "In 5p": {"electrons_per_atom": 1.4, "centre_eV": null, "lower_mark_eV": null, "upper_mark_eV": -2.2}, "Cl 3p": {"electrons_per_atom": 5.6, "centre_eV": -2.13, "lower_mark_eV": -4.3, "upper_mark_eV": -1.1}}, "shares_within_0.3_eV_of_the_valence_band_top_percent": {"Cl 3p": 50, "Ag 4d": 47, "In 5p": 1, "the rest": 2}, "shares_within_0.3_eV_of_the_conduction_band_bottom_percent": {"In 5s": 41, "Cl 3p": 12, "the rest": 47}, "shares_of_the_highest_filled_state_percent": {"Cl 3p": 53, "Ag 4d": 45, "the rest": 2}, "shares_of_the_lowest_empty_state_percent": {"In 5s": 41, "Cl 3p": 8, "the rest": 50}}, "structure": {"cell": {"a": 10.483}, "sites": [["Fr", "8c", 0.25, 0.25, 0.25], ["Ag", "4a", 0, 0, 0], ["In", "4b", 0.5, 0.5, 0.5], ["Cl", "24e", 0.2582, 0, 0]], "relaxed_in": "r²SCAN+rVV10", "starting_structure": "a guess, made by putting other elements into another crystal's structure, with its cell estimated from like compounds, by learned potentials and a fit to DFT's volumes"}, "ground_state": {"method": "r²SCAN+rVV10", "program": "our DFT code", "energy_above_hull_meV_per_atom": 0, "magnetic_order": "none"}, "notes_on_the_results": {"notes": ["Part of In 5p lies far down, among the s bands, which pull its lower mark down to −14.5 eV, and can pull its centre too, which comes out at −8.08 eV, so neither is given as a value.", "The rest of the states lies in shells that aren't named, such as most elements' outer s, or in no orbital, as between the atoms. At the conduction-band bottom it is so large that the named shells are a poor description. Most metals' empty p shells aren't projected on, so their neighbours' counts and shares take in part of that weight."]}, "run_times": {"this_property": ["Our DFT code, r²SCAN+rVV10 single point with density of states (10 atoms, 4×4×4 k-mesh, 9×9×9 k-mesh for the density of states): 10 s on 16 vCPUs (Intel Xeon)."]}}